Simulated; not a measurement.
{"series": "Adsorption of AsH3 on the Cl-ended (100) faces of Si and Ge", "what_changes": "the share of Ge", "about": "These values are gathered from the members' own records, and the series may have further members that aren't given here. A pair of members is compared in the methods that have both. The methods disagree on it if two put it in opposite orders, each by more than any stated margin, and it's otherwise too close to tell if one is within that margin. Signs are counted likewise. A percentage is null where the mean size is within the margin. Agreement between methods doesn't show that they're right.", "quantities": [{"quantity": "adsorption energy, in eV", "methods_and_checks": ["Plane-wave PAW DFT, with one adsorbate in a periodic slab's cell. A learned potential proposed the poses, r²SCAN+rVV10 relaxed the best, and the other functionals took its lowest structure, which they relaxed again on metals and left as it was elsewhere, so another form may be lower in them. Each value is for the lowest structure found in which the adsorbate stays whole, counted from the clean slab and the free adsorbate, and is negative for binding. A member that reacted in every start, or in effect in its lowest structure, is missing. Reactions weren't searched for and no barrier was calculated, so a member with no remark on a lower product may be only metastable too. Members can also differ in their cell, as each one's coverage shows, and unlike surfaces in their slab's thickness and in how fully they're ended."], "members": [{"member": "Si(100)-(2×1), with one Cl on each dimer atom", "note": "0.8 per nm²; no bond to the surface; its class is unchecked against measurements", "r²SCAN+rVV10": -0.15, "rev-vdW-DF2": -0.13, "RPBE-D3": -0.15, "HSE06-D3": -0.2, "ωB97M-V": -0.17}, {"member": "Si₀.₅Ge₀.₅(100)-(2×1), with one Cl on each dimer atom", "note": "0.8 per nm²; no bond to the surface; its class is unchecked against measurements", "r²SCAN+rVV10": -0.16, "rev-vdW-DF2": -0.14, "RPBE-D3": -0.16, "HSE06-D3": -0.2, "ωB97M-V": -0.17}, {"member": "Ge(100)-(2×1), with one Cl on each dimer atom", "note": "0.8 per nm²; no bond to the surface; its class is unchecked against measurements", "r²SCAN+rVV10": -0.16, "rev-vdW-DF2": -0.14, "RPBE-D3": -0.15, "HSE06-D3": -0.2, "ωB97M-V": -0.17}], "agreement": {"margin": 0.05, "all methods": {"on_each_member's_sign": {"agree": 3, "disagree": 0}, "on_each_pair's_order": {"agree": 0, "disagree": 0, "too_close_to_tell": 3}}, "rev-vdW-DF2 against r²SCAN+rVV10": {"on_each_member's_sign": {"agree": 3, "disagree": 0}, "on_each_pair's_order": {"agree": 0, "disagree": 0, "too_close_to_tell": 3}, "mean_difference": 0.02, "mean_absolute_difference_as_percent_of_the_mean_size": 12.8, "mean_absolute_difference_in_changes_between_members_as_percent_of_their_mean_size": null}, "RPBE-D3 against r²SCAN+rVV10": {"on_each_member's_sign": {"agree": 3, "disagree": 0}, "on_each_pair's_order": {"agree": 0, "disagree": 0, "too_close_to_tell": 3}, "mean_difference": 0.00333, "mean_absolute_difference_as_percent_of_the_mean_size": 2.1, "mean_absolute_difference_in_changes_between_members_as_percent_of_their_mean_size": null}, "HSE06-D3 against r²SCAN+rVV10": {"on_each_member's_sign": {"agree": 3, "disagree": 0}, "on_each_pair's_order": {"agree": 0, "disagree": 0, "too_close_to_tell": 3}, "mean_difference": -0.0433, "mean_absolute_difference_as_percent_of_the_mean_size": 27.7, "mean_absolute_difference_in_changes_between_members_as_percent_of_their_mean_size": null}, "ωB97M-V against r²SCAN+rVV10": {"on_each_member's_sign": {"agree": 3, "disagree": 0}, "on_each_pair's_order": {"agree": 0, "disagree": 0, "too_close_to_tell": 3}, "mean_difference": -0.0133, "mean_absolute_difference_as_percent_of_the_mean_size": 8.5, "mean_absolute_difference_in_changes_between_members_as_percent_of_their_mean_size": null}}}]}